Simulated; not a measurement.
{"formula": "Ba4Pd4Si3", "space_group": "C2/c", "property": "orbital make-up of the electronic states", "method": {"name": "r²SCAN, with Löwdin's projections of the states", "program": "our DFT code", "known_error": "In our tests on 61 crystals, our DFT code and VASP agreed within 0.05 eV on a centre and 1 point on a share nine times in ten, but another choice of orbitals often changes a share by 10 to 60% of itself, and typically moves a centre by 0.1 eV, or by 0.3 for an early metal's d and 0.7 for a metal's p."}, "notes": ["Our DFT code projects the states on free atoms' orbitals, made orthogonal by Löwdin's method, and our own script averages over energy, so counts and shares are approximate.", "A shell's centre is the mean energy of the middle 80% of its filled states, over all its element's atoms, and its marks are the means around their 10% and 90% points. Its count includes its share of the bonds, so a formally empty shell has one too.", "Energies are from the Fermi level, and states are counted down to −12 eV, or −17 for Ba 5p and Si 3p. A shell may have gaps between its marks, so its centre is a mean and needn't be a level. Weight in a distant band can pull a mark far out, and the centre too.", "Densities of states are of both spins, and are converged to about 5%, except beside narrow peaks and in dips. Those at the Fermi level are averaged over about 0.1 eV, so beside a steep edge they take in its tail.", "The rest of the states lies in shells that aren't named, such as most elements' outer s, or in no orbital, as between the atoms. Most metals' empty p shells aren't projected on, so their neighbours' counts and shares take in part of that weight.", "The empty d shell of Ba is projected on for the shares, and not for the counts.", "The d shell of Ba is wide enough to take in part of the neighbours' states, so its weight at the Fermi level can be too high.", "These states are calculated without spin–orbit coupling, which would split Ba 5p."], "structure": {"cell": {"a": 23.331, "b": 6.544, "c": 7.897, "beta": 106.44}, "sites": [["Ba", "8f", 0.0747, 0.1236, 0.4684], ["Ba", "8f", 0.1693, 0.387, 0.9268], ["Pd", "8f", 0.0488, 0.3693, 0.0619], ["Pd", "8f", 0.223, 0.145, 0.6142], ["Si", "4e", 0, 0.5753, 0.25], ["Si", "8f", 0.1963, 0.1063, 0.2959]], "relaxed_in": "r²SCAN", "starting_structure": "a guess, made by putting other elements into another crystal's structure, and relaxing or resizing it with learned potentials"}, "values": {"filled_shells": {"Ba 5p": {"electrons_per_atom": 6.0, "centre_eV": -14.05, "lower_mark_eV": -14.5, "upper_mark_eV": -13.6}, "Pd 4d": {"electrons_per_atom": 9.4, "centre_eV": -3.45, "lower_mark_eV": -4.8, "upper_mark_eV": -2.3}, "Si 3p": {"electrons_per_atom": 3.4, "centre_eV": -2.47, "lower_mark_eV": -4.9, "upper_mark_eV": -0.5}}, "states_at_the_fermi_level_per_eV_per_atom": 0.38, "mean_states_per_eV_per_atom_in_ranges_from_the_fermi_level": {"−1.5 to 0 eV": 0.51, "−0.3 to 0 eV": 0.33, "0 to 0.3 eV": 0.46, "0 to 1.5 eV": 0.69}, "shares_at_the_fermi_level_percent": {"Ba 5d": 34, "Si 3p": 33, "Pd 4d": 18, "the rest": 16}, "states_at_the_fermi_level_per_eV_per_atom_of_its_element": {"Ba 5d": 0.35, "Pd 4d": 0.18, "Si 3p": 0.46}}, "ground_state": {"method": "r²SCAN", "program": "our DFT code", "energy_above_hull_meV_per_atom": 78, "magnetic_order": "none"}, "notes_on_the_results": {"notes": ["Within 1.5 eV of the Fermi level the density of states, per eV and atom and averaged over about 0.1 eV, is highest (1.04) at +1.35 eV. Within 1.5 eV of the Fermi level it is lowest (0.32) at −0.20 eV."]}, "run_times": {"this_property": ["Our DFT code, r²SCAN single point with density of states, 2 runs (22 atoms, 180 k-points, 1,089-point k-mesh for the density of states): 4.0 to 4.4 min each on 16 vCPUs (Intel Xeon).", "Of these, the runs added for the analysis of the shells (methods run: r²SCAN) used 71 vCPU-minutes.", "Of these, the runs added for the analysis of the Fermi level (methods run: r²SCAN) used 63 vCPU-minutes.", "A calculation may also rest on runs that weren't added for it."]}}